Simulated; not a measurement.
{"material": "P6₃/mmc Ti₃Al(10-10) on R3c LiTaO₃(11-20)", "family": "metals on semiconductors and insulators", "design": {"substrate": "LiTaO3", "film": "Ti3Al", "fit": 1}, "method": "One abrupt interface between two stoichiometric slabs in vacuum, at 0 K, with the film strained to the substrate. Indices are on the axes of each space group's standard setting. Each crystal was relaxed beforehand in r²SCAN+rVV10 in VASP. The learned potential PET-MAD ranked its faces and endings, and with D3 chose the arrangement, and but for magnetic metals and some other magnets set the film's thinning and inner displacements and each slab's far face, which DFT holds as they are. r²SCAN+rVV10 in our DFT code (PAW, 480 eV, dipole correction) relaxed up to 6 Å on each side of the interface, and the same atoms of each slab alone, for up to three pairs of endings. The values are those of the pair with the highest work of separation less the cost of its two cuts, which is the potential's less what the bare slabs gain in DFT. Band edges are those of the unstrained bulk crystals in HSE06, plus any spin–orbit shift from r²SCAN in VASP, lined up by the atoms' potentials in each slab's middle, and followed to the interface along any field there.", "check_against_measurements": {"summary": "The barriers were compared with published measurements on 249 pairs, whatever face was measured and with a pair's two barriers related by its measured gap, and were 0.45 eV off for electrons and 0.53 for holes (root mean square), with the largest misses on wide gaps. Their differences between two substrates under one metal beat predicting none, though for electrons only narrowly without the gaps of over 5 eV, but those between two metals on one substrate didn't: they were 0.44 eV off against 0.38, though 70% of those measured at 0.2 eV or more had the right sign. The works were compared with those of 62 pairs, mostly from liquid drops on ceramics or glass and then raised by 28% (the median by which the solid metals' calculated surface energies exceed their liquids' measured surface tensions), and were 0.76 J/m² too high on average, most of all on nitrides, SiC and diamond, and their differences were worse than predicting none (1.04 against 0.54 J/m²). The dipole is unchecked. Where two metals' barriers were calculated to differ by 0.65 eV or more, the measured difference was typically a third of that, so a ranking of metals is the calculation's, and may not hold in real contacts. The 25 electron barriers that were calculated at 0.6 eV or less, with 1.5 eV or more for holes, were 0.5 eV too low on average. About a fifth of the library was added after this comparison: most of its magnets, ordered alloys and semimetals, every crystal of over 24 atoms, and those with Pr, Nd or a noble gas. Eleven electron barriers with those metals, seven of them Cr's, were then 0.77 eV off, or 0.43 without Cr on BN, which was 2.2 eV too low. Three more were stopped unfinished.", "properties": {"electron barrier": {"bar": "missed, with an error in a change of substrate of 0.63 eV, against a bar of 0.40 and 1.31 for predicting no change", "least_change_taken_as_resolved": "0.65 eV"}, "hole barrier": {"bar": "missed, with an error in a change of substrate of 0.80 eV, against a bar of 0.40 and 1.71 for predicting no change", "least_change_taken_as_resolved": "0.8 eV"}}, "failed": {"a barrier's change between two metals on one substrate": "an error of 0.44 eV, against a bar of 0.40 and 0.38 for predicting no change", "work of separation": "an error in a change of 1.04 J/m², against a bar of 0.45 and 0.54 for predicting no change"}}, "known_limit": "Against measurements of liquid metals on crystals with a gap, this method's works of separation did worse than predicting no change. They are those of ideal, clean faces, and can be many times the measured ones, above all on diamond, SiC and nitrides. Our DFT code often warns that a k-mesh, which is shifted off Γ, lacks the crystal's symmetry. For 107 bulk crystals with that warning, the HSE06 gaps were within 0.1 eV of VASP's. Its effect on the slabs is untested.", "warnings": ["Nothing tests how far the two crystals would react in time, or whether this interface could be grown. Other faces, endings or oxygen contents can give very different values."], "caution": "Some of these results are doubtful; see the notes after them.", "substrate": {"formula": "LiTaO3", "space_group": "R3c", "lattice_lengths_A": [5.113, 5.113, 13.757], "face": "(11-20)", "cells_in_the_ending": 1, "outer_planes_before_relaxing": "O, O at 0.7 Å, O at 1.0 Å, Li₂Ta₂ at 1.6 Å (the cut goes through a plane of O₃, and leaves it partly filled, with O)", "on_the_relaxed_bare_face": "each element's outermost atom lies at a depth of 0.0 Å for O, 1.1 Å for Ta and 1.3 Å for Li", "hse06_gap_eV": 5.24, "r2scan_rvv10_gap_without_spin_orbit_coupling_eV": 4.32, "spin_orbit_coupling_included": true, "bare_ionisation_energy_eV": 9.06, "bare_electron_affinity_eV": 3.81}, "film": {"formula": "Ti3Al", "space_group": "P6_3/mmc", "lattice_lengths_A": [5.74, 5.74, 4.624], "face": "(10-10)", "cells_in_the_ending": 1, "outer_planes_before_relaxing": "Ti₂, TiAl at 0.8 Å, TiAl at 2.5 Å", "on_the_relaxed_bare_face": "each element's outermost atom lies at a depth of 0.0 Å for Ti and 0.6 Å for Al", "note": "The lattice lengths are the unstrained crystal's, and the bare levels the strained film's.", "bare_work_function_eV": 3.64}, "fit": "3 cells of Ti₃Al(10-10) on 2 of LiTaO₃(11-20), with [1-21-3] along [2-201], in 81.2 Å² and 232 atoms; the film is strained by +2.8% and −0.8% in the plane and −1.0% along its normal", "values": {"electron_barrier_eV": 0.69, "hole_barrier_eV": 4.55, "work_of_separation_J_per_m2": 2.77, "shortest_distance_across_A": 1.88, "interface_dipole_eV": -0.87}, "standard_errors": {"work_of_separation_J_per_m2": 0.03, "electron_barrier_eV": 0.01, "hole_barrier_eV": 0.01, "interface_dipole_eV": 0.34, "shortest_distance_across_A": 0.04}, "definitions": {"electron_barrier_eV": "The substrate's conduction edge less the Fermi level.", "hole_barrier_eV": "The Fermi level less the substrate's valence edge.", "work_of_separation_J_per_m2": "The energy to part the interface into two relaxed slabs, with the film still strained.", "shortest_distance_across_A": "The shortest distance between an atom of the substrate and one of the film.", "interface_dipole_eV": "How far joining raises the film's levels against the substrate's, from where a common vacuum level puts them.", "standard_errors": "Rough allowances for tied endings, a field in a slab, charge in r²SCAN's bands or a semimetal's gap on the k-mesh. They aren't statistical, and leave out the method's own error."}, "search": ["the learned potential PET-MAD, with D3's dispersion, relaxed 32 placings of 4 pairs of endings, and has a work of separation of 2.88 J/m² for this one", "LiTaO₃ ends, before relaxing and in one cell of its face, in O, O at 0.7 Å, O at 1.0 Å, Li₂Ta₂ at 1.6 Å (the cut goes through a plane of O₃, and leaves it partly filled, with O)", "Ti₃Al ends, before relaxing and in one cell of its face, in Ti₂, TiAl at 0.8 Å, TiAl at 2.5 Å"], "other_endings": ["in the same DFT with LiTaO₃ ending in O₂, O at 0.3 Å, Li₂Ta₂ at 1.0 Å, O₂ at 1.8 Å, which ranks 0.07 J/m² behind: electron barrier 0.71 eV, hole barrier 4.54 eV, dipole −0.19 eV and work of separation 2.71 J/m², with a bare ionisation energy of 8.36 eV for LiTaO₃ and Ti–O nearest across (its joined cell's furthest atom, of O, moved 1.47 Å; less sure, for a rearranged joined cell and the start of a reaction or of mixing)", "in the same DFT with Ti₃Al ending in TiAl, Ti₂ at 0.8 Å, Ti₂ at 2.5 Å, which ranks 0.33 J/m² behind: electron barrier 0.59 eV, hole barrier 4.65 eV, dipole −0.13 eV and work of separation 2.38 J/m², with a bare work function of 4.28 eV for Ti₃Al and Al–O nearest across (its joined cell's furthest atom, of O, moved 2.54 Å; less sure, for a rearranged joined cell)", "another pair of endings ties with the first, in this ranking or in the potential's alone, so its values could have come first"], "bonding": "shortest distance across 1.88 Å (Ti–O, the film's atom first); contacts within 1.17 times their covalent radii and 0.7 Å of both atoms' shortest: Ti–O 14.8 per nm² at 1.88–2.24 Å, Ti–Ta 1.2 per nm² at 2.70 Å, Al–Ta 1.2 per nm² at 2.86 Å, Al–Li 1.2 per nm² at 2.87 Å, Ti–Li 1.2 per nm² at 3.36 Å", "structure": {"cell_A": [[0.66, 7.446, 0.0], [-10.907, 0.0, 0.0], [0.0, 0.0, 48.0]], "symbols": "O O O Li Li Ta Ta O O O O O O Li Li Ta Ta O O O O O O Li Li Ta Ta O O O O O O Li Li Ta Ta O O O O O O Li Li Ta Ta O O O O O O Li Li Ta Ta O O O O O O Li Li Ta Ta O O O O O O Li Li Ta Ta O O O O O O Li Li Ta Ta O O O O O O Li Li Ta Ta O O O O O O Li Li Ta Ta O O O O O O Li Li Ta Ta O O O O O O Li Li Ta Ta O O O O O O Li Li Ta Ta O O O O O O Li Li Ta Ta O O O O O O Li Li Ta Ta O O O Ti Ti Al Ti Ti Al Ti Ti Ti Ti Al Ti Ti Al Ti Ti Ti Ti Al Ti Ti Al Ti Ti Ti Ti Al Ti Ti Al Ti Ti Ti Ti Al Ti Ti Al Ti Ti Ti Ti Al Ti Ti Al Ti Ti Ti Ti Al Ti Ti Al Ti Ti Ti Ti Al Ti Ti Al Ti Ti Ti Ti Al Ti Ti Al Ti Ti", "substrate_atoms": 160, "positions_from_the_learned_potential_A": [[-3.73, 5.27, 6.73], [-4.06, 1.2, 7.22], [-0.42, 3.45, 7.45], [-2.33, 3.71, 8.18], [-2.75, 0.15, 8.14], [0.42, 5.21, 7.9], [-0.08, 1.62, 8.11], [-0.13, 7.13, 8.04], [-2.05, 1.91, 9.03], [-3.89, 4.67, 9.28], [-1.15, 4.86, 9.59], [-4.8, 1.93, 9.8], [-2.71, 7.15, 10.04], [-5.3, 0.05, 10.88], [-5.15, 3.82, 10.66], [-2.89, 1.63, 10.69], [-2.56, 5.35, 10.7], [-2.91, 3.41, 11.35], [-4.42, 5.7, 11.64], [-1.4, 1.0, 11.7], [-4.14, 1.03, 12.26], [-1.68, 5.7, 12.35], [-0.22, 3.43, 12.62], [-2.36, 3.74, 13.27], [-2.69, 0.02, 13.27], [0.13, 5.35, 13.27], [-0.2, 1.63, 13.27], [0.12, 7.15, 13.92], [-2.01, 1.98, 14.18], [-3.79, 4.75, 14.27], [-1.07, 4.75, 14.83], [-4.74, 1.98, 14.92], [-2.61, 7.15, 15.17], [-5.42, 0.02, 15.83], [-5.09, 3.74, 15.83], [-2.92, 1.63, 15.83], [-2.59, 5.35, 15.83], [-2.94, 3.43, 16.48], [-4.41, 5.71, 16.74], [-1.4, 1.03, 16.82], [-4.12, 1.03, 17.39], [-1.68, 5.71, 17.48], [-0.22, 3.43, 17.73], [-2.36, 3.74, 18.38], [-2.69, 0.02, 18.38], [0.13, 5.35, 18.38], [-0.2, 1.63, 18.38], [0.12, 7.15, 19.04], [-2.01, 1.98, 19.29], [-3.79, 4.75, 19.38], [-1.07, 4.75, 19.95], [-4.74, 1.98, 20.03], [-2.61, 7.15, 20.29], [-5.42, 0.02, 20.94], [-5.09, 3.74, 20.94], [-2.92, 1.63, 20.94], [-2.59, 5.35, 20.94], [-2.94, 3.43, 21.59], [-4.39, 5.7, 21.93], [-1.35, 1.04, 21.91], [-4.11, 1.01, 22.54], [-1.68, 5.65, 22.62], [-0.09, 3.46, 22.9], [-2.4, 3.9, 23.49], [-2.0, 7.37, 23.34], [0.19, 5.39, 23.55], [-0.19, 1.64, 23.4], [-0.02, 7.23, 24.14], [-2.09, 2.07, 24.23], [-3.88, 4.86, 24.7], [-1.04, 4.68, 25.09], [-4.84, 1.82, 25.22], [-2.8, 7.07, 25.54], [-4.77, 7.42, 25.85], [-5.26, 3.53, 25.96], [-2.95, 1.51, 25.77], [-2.49, 5.28, 26.19], [-2.98, 3.31, 26.51], [-1.35, 1.06, 26.66], [-0.98, 5.97, 27.43], [-9.18, 5.27, 6.73], [-9.51, 1.2, 7.22], [-5.87, 3.45, 7.45], [-7.78, 3.71, 8.18], [-8.21, 0.15, 8.14], [-5.03, 5.21, 7.9], [-5.53, 1.62, 8.11], [-5.58, 7.13, 8.04], [-7.51, 1.91, 9.03], [-9.34, 4.67, 9.28], [-6.61, 4.86, 9.59], [-10.25, 1.93, 9.8], [-8.16, 7.15, 10.04], [-10.76, 0.05, 10.88], [0.31, 3.82, 10.66], [-8.34, 1.63, 10.69], [-8.01, 5.35, 10.7], [-8.36, 3.41, 11.35], [-9.88, 5.7, 11.64], [-6.85, 1.0, 11.7], [-9.6, 1.03, 12.26], [-7.14, 5.7, 12.35], [-5.67, 3.43, 12.62], [-7.82, 3.74, 13.27], [-8.15, 0.02, 13.27], [-5.32, 5.35, 13.27], [-5.65, 1.63, 13.27], [-5.34, 7.15, 13.92], [-7.46, 1.98, 14.18], [-9.25, 4.75, 14.27], [-6.52, 4.75, 14.83], [-10.19, 1.98, 14.92], [-8.07, 7.15, 15.17], [-10.87, 0.02, 15.83], [-10.54, 3.74, 15.83], [-8.38, 1.63, 15.83], [-8.05, 5.35, 15.83], [-8.4, 3.43, 16.48], [-9.86, 5.71, 16.74], [-6.85, 1.03, 16.82], [-9.58, 1.03, 17.39], [-7.13, 5.71, 17.48], [-5.67, 3.43, 17.73], [-7.82, 3.74, 18.38], [-8.15, 0.02, 18.38], [-5.32, 5.35, 18.38], [-5.65, 1.63, 18.38], [-5.34, 7.15, 19.04], [-7.46, 1.98, 19.29], [-9.25, 4.75, 19.38], [-6.52, 4.75, 19.95], [-10.19, 1.98, 20.03], [-8.07, 7.15, 20.29], [-10.87, 0.02, 20.94], [-10.54, 3.74, 20.94], [-8.38, 1.63, 20.94], [-8.05, 5.35, 20.94], [-8.4, 3.43, 21.59], [-9.84, 5.75, 21.9], [-6.84, 1.04, 21.94], [-9.54, 1.0, 22.56], [-7.14, 5.65, 22.63], [-5.59, 3.42, 22.91], [-7.87, 3.93, 23.64], [-7.55, 7.32, 23.58], [-5.34, 5.33, 23.54], [-5.7, 1.6, 23.44], [-5.48, 7.16, 24.12], [-7.4, 2.13, 24.52], [-9.24, 5.11, 24.66], [-6.57, 4.71, 25.15], [-10.22, 2.0, 25.16], [-8.06, 7.32, 25.59], [-10.82, 0.05, 25.88], [-10.58, 3.7, 25.88], [-8.49, 1.76, 26.03], [-7.77, 5.53, 26.42], [-8.9, 3.8, 26.74], [-6.97, 2.18, 27.35], [-5.96, 6.5, 27.05], [-8.28, 6.67, 41.27], [-10.59, 1.79, 41.27], [-7.84, 1.75, 40.64], [-5.57, 6.72, 40.57], [-9.76, 0.51, 38.97], [-0.45, 2.99, 38.92], [-7.01, 0.48, 38.2], [-8.65, 3.02, 38.2], [-10.58, 1.79, 36.47], [-8.28, 6.68, 36.47], [-5.57, 6.72, 35.69], [-7.83, 1.75, 35.7], [-0.45, 3.0, 34.03], [-9.76, 0.51, 34.05], [-8.61, 2.95, 33.27], [-7.06, 0.55, 33.27], [-8.31, 6.75, 31.58], [-10.51, 1.68, 31.57], [-7.82, 1.72, 30.8], [-5.55, 6.72, 30.77], [-9.71, 0.41, 29.09], [-0.41, 2.96, 29.26], [-7.1, 0.46, 28.4], [-8.6, 3.0, 28.54], [-1.23, 4.19, 41.27], [-2.88, 6.76, 41.27], [-0.12, 6.71, 40.64], [-9.43, 4.23, 40.57], [-2.05, 5.47, 38.97], [-4.31, 0.51, 38.92], [-10.21, 5.44, 38.2], [-1.6, 0.54, 38.2], [-2.87, 6.76, 36.47], [-1.23, 4.2, 36.47], [-9.43, 4.23, 35.69], [-0.12, 6.72, 35.7], [-4.3, 0.51, 34.03], [-2.05, 5.48, 34.05], [-1.55, 0.47, 33.27], [-10.25, 5.51, 33.27], [-1.3, 4.28, 31.59], [-2.82, 6.71, 31.55], [-0.1, 6.7, 30.79], [-9.47, 4.25, 30.89], [-2.09, 5.47, 29.11], [-4.22, 0.57, 29.08], [-10.23, 5.41, 28.39], [-1.47, 0.39, 28.38], [-5.08, 1.7, 41.27], [-6.73, 4.28, 41.27], [-3.98, 4.23, 40.64], [-2.38, 1.75, 40.57], [-5.9, 2.99, 38.97], [-7.5, 5.48, 38.92], [-3.16, 2.96, 38.2], [-4.8, 5.51, 38.2], [-6.73, 4.28, 36.47], [-5.08, 1.71, 36.47], [-2.38, 1.75, 35.69], [-3.97, 4.23, 35.7], [-7.5, 5.48, 34.03], [-5.9, 3.0, 34.05], [-4.75, 5.44, 33.27], [-3.2, 3.03, 33.27], [-5.11, 1.79, 31.51], [-6.67, 4.15, 31.54], [-4.01, 4.26, 30.78], [-2.35, 1.76, 30.81], [-5.93, 2.97, 28.95], [-7.57, 5.43, 29.28], [-3.19, 3.18, 28.41], [-4.89, 5.53, 28.39]], "relaxed_positions_A": [[-3.73, 5.27, 6.73], [-4.06, 1.2, 7.22], [-0.42, 3.45, 7.45], [-2.33, 3.71, 8.18], [-2.75, 0.15, 8.14], [0.42, 5.21, 7.9], [-0.08, 1.62, 8.11], [-0.13, 7.13, 8.04], [-2.05, 1.91, 9.03], [-3.89, 4.67, 9.28], [-1.15, 4.86, 9.59], [-4.8, 1.93, 9.8], [-2.71, 7.15, 10.04], [-5.3, 0.05, 10.88], [-5.15, 3.82, 10.66], [-2.89, 1.63, 10.69], [-2.56, 5.35, 10.7], [-2.91, 3.41, 11.35], [-4.42, 5.7, 11.64], [-1.4, 1.0, 11.7], [-4.14, 1.03, 12.26], [-1.68, 5.7, 12.35], [-0.22, 3.43, 12.62], [-2.36, 3.74, 13.27], [-2.69, 0.02, 13.27], [0.13, 5.35, 13.27], [-0.2, 1.63, 13.27], [0.12, 7.15, 13.92], [-2.01, 1.98, 14.18], [-3.79, 4.75, 14.27], [-1.07, 4.75, 14.83], [-4.74, 1.98, 14.92], [-2.61, 7.15, 15.17], [-5.42, 0.02, 15.83], [-5.09, 3.74, 15.83], [-2.92, 1.63, 15.83], [-2.59, 5.35, 15.83], [-2.94, 3.43, 16.48], [-4.41, 5.71, 16.74], [-1.4, 1.03, 16.82], [-4.12, 1.03, 17.39], [-1.68, 5.71, 17.48], [-0.22, 3.43, 17.73], [-2.36, 3.74, 18.38], [-2.69, 0.02, 18.38], [0.13, 5.35, 18.38], [-0.2, 1.63, 18.38], [0.12, 7.15, 19.04], [-2.01, 1.98, 19.29], [-3.79, 4.75, 19.38], [-1.07, 4.75, 19.95], [-4.74, 1.98, 20.03], [-2.61, 7.15, 20.29], [-5.42, 0.02, 20.94], [-5.09, 3.74, 20.94], [-2.92, 1.63, 20.94], [-2.59, 5.35, 20.94], [-2.94, 3.43, 21.59], [-4.37, 5.7, 21.9], [-1.34, 1.05, 21.86], [-4.11, 1.02, 22.52], [-1.65, 5.63, 22.6], [-0.07, 3.47, 22.88], [-2.39, 3.89, 23.45], [-2.08, 7.29, 23.4], [0.26, 5.37, 23.59], [-0.21, 1.65, 23.4], [-0.02, 7.22, 24.11], [-2.07, 2.11, 24.2], [-3.73, 4.94, 24.61], [-0.86, 4.66, 25.22], [-4.86, 1.81, 25.18], [-2.75, 7.1, 25.49], [-4.72, 7.4, 25.79], [-5.73, 3.25, 26.05], [-2.98, 1.54, 25.75], [-2.39, 5.29, 26.16], [-2.94, 3.37, 26.42], [-1.3, 1.16, 26.58], [-0.97, 6.12, 27.45], [-9.18, 5.27, 6.73], [-9.51, 1.2, 7.22], [-5.87, 3.45, 7.45], [-7.78, 3.71, 8.18], [-8.21, 0.15, 8.14], [-5.03, 5.21, 7.9], [-5.53, 1.62, 8.11], [-5.58, 7.13, 8.04], [-7.51, 1.91, 9.03], [-9.34, 4.67, 9.28], [-6.61, 4.86, 9.59], [-10.25, 1.93, 9.8], [-8.16, 7.15, 10.04], [-10.76, 0.05, 10.88], [0.31, 3.82, 10.66], [-8.34, 1.63, 10.69], [-8.01, 5.35, 10.7], [-8.36, 3.41, 11.35], [-9.88, 5.7, 11.64], [-6.85, 1.0, 11.7], [-9.6, 1.03, 12.26], [-7.14, 5.7, 12.35], [-5.67, 3.43, 12.62], [-7.82, 3.74, 13.27], [-8.15, 0.02, 13.27], [-5.32, 5.35, 13.27], [-5.65, 1.63, 13.27], [-5.34, 7.15, 13.92], [-7.46, 1.98, 14.18], [-9.25, 4.75, 14.27], [-6.52, 4.75, 14.83], [-10.19, 1.98, 14.92], [-8.07, 7.15, 15.17], [-10.87, 0.02, 15.83], [-10.54, 3.74, 15.83], [-8.38, 1.63, 15.83], [-8.05, 5.35, 15.83], [-8.4, 3.43, 16.48], [-9.86, 5.71, 16.74], [-6.85, 1.03, 16.82], [-9.58, 1.03, 17.39], [-7.13, 5.71, 17.48], [-5.67, 3.43, 17.73], [-7.82, 3.74, 18.38], [-8.15, 0.02, 18.38], [-5.32, 5.35, 18.38], [-5.65, 1.63, 18.38], [-5.34, 7.15, 19.04], [-7.46, 1.98, 19.29], [-9.25, 4.75, 19.38], [-6.52, 4.75, 19.95], [-10.19, 1.98, 20.03], [-8.07, 7.15, 20.29], [-10.87, 0.02, 20.94], [-10.54, 3.74, 20.94], [-8.38, 1.63, 20.94], [-8.05, 5.35, 20.94], [-8.4, 3.43, 21.59], [-9.83, 5.73, 21.89], [-6.84, 1.04, 21.9], [-9.55, 1.01, 22.53], [-7.1, 5.65, 22.57], [-5.56, 3.43, 22.86], [-7.8, 3.98, 23.64], [-7.6, 7.27, 23.58], [-5.29, 5.31, 23.58], [-5.71, 1.61, 23.43], [-5.47, 7.17, 24.08], [-7.38, 2.21, 24.48], [-9.08, 5.26, 24.57], [-6.5, 4.74, 25.09], [-10.25, 2.01, 25.11], [-7.98, 7.45, 25.61], [-10.79, 0.06, 25.85], [-11.34, 2.96, 26.33], [-8.51, 1.92, 26.01], [-7.75, 5.66, 26.38], [-8.94, 3.93, 26.73], [-6.91, 2.25, 27.29], [-5.88, 6.49, 26.99], [-8.25, 6.69, 41.21], [-10.56, 1.81, 41.21], [-7.81, 1.77, 40.58], [-5.55, 6.73, 40.51], [-9.73, 0.53, 38.91], [-0.43, 3.01, 38.86], [-6.99, 0.49, 38.14], [-8.63, 3.04, 38.14], [-10.56, 1.81, 36.41], [-8.25, 6.7, 36.41], [-5.55, 6.73, 35.63], [-7.8, 1.77, 35.65], [-0.42, 3.01, 33.98], [-9.73, 0.53, 33.99], [-8.58, 2.97, 33.21], [-7.03, 0.57, 33.21], [-8.26, 6.75, 31.56], [-10.47, 1.68, 31.47], [-7.78, 1.72, 30.73], [-5.5, 6.74, 30.71], [-9.66, 0.36, 29.0], [-0.38, 3.01, 29.2], [-7.03, 0.47, 28.3], [-8.6, 3.0, 28.48], [-1.2, 4.2, 41.21], [-2.85, 6.77, 41.21], [-0.1, 6.73, 40.58], [-9.4, 4.25, 40.51], [-2.02, 5.49, 38.91], [-4.28, 0.53, 38.86], [-10.18, 5.46, 38.14], [-1.57, 0.56, 38.14], [-2.84, 6.78, 36.41], [-1.2, 4.21, 36.41], [-9.4, 4.25, 35.63], [-0.09, 6.73, 35.65], [-4.28, 0.53, 33.98], [-2.02, 5.49, 33.99], [-1.53, 0.49, 33.21], [-10.23, 5.53, 33.21], [-1.26, 4.28, 31.54], [-2.76, 6.71, 31.48], [-0.04, 6.68, 30.7], [-9.43, 4.29, 30.78], [-2.06, 5.48, 29.05], [-4.19, 0.56, 29.01], [-10.18, 5.29, 28.02], [-1.42, 0.51, 28.34], [-5.06, 1.72, 41.21], [-6.71, 4.29, 41.21], [-3.95, 4.25, 40.58], [-2.35, 1.77, 40.51], [-5.88, 3.01, 38.91], [-7.48, 5.49, 38.86], [-3.13, 2.97, 38.14], [-4.77, 5.52, 38.14], [-6.7, 4.29, 36.41], [-5.06, 1.73, 36.41], [-2.35, 1.77, 35.63], [-3.95, 4.25, 35.65], [-7.48, 5.49, 33.98], [-5.88, 3.01, 33.99], [-4.73, 5.45, 33.21], [-3.17, 3.05, 33.21], [-5.08, 1.8, 31.47], [-6.64, 4.16, 31.48], [-3.96, 4.26, 30.71], [-2.32, 1.78, 30.75], [-5.86, 2.93, 28.95], [-7.52, 5.45, 29.23], [-3.12, 3.16, 28.33], [-4.85, 5.51, 28.32]], "largest_force_eV_per_A": 0.058}, "notes_on_the_results": {"warnings": ["LiTaO₃'s bare levels, and so the dipole, are those of its partly filled plane, and may be far from a real surface's. So may the line-up, where the crystals hardly bond.", "The joined cell has rearranged, moving an atom of O in LiTaO₃ by 1.6 Å, and another search could end elsewhere."]}, "run_times": ["structure search with the learned potential PET-MAD and D3 (232 atoms): 862 s on 16 vCPUs (AMD EPYC).", "r²SCAN+rVV10 potentials and edges of a bulk crystal in our DFT code (10 atoms): 17 s on 16 vCPUs (Intel Xeon).", "HSE06 band edges of a bulk crystal in our DFT code (10 atoms): 10 s on 16 vCPUs (AMD EPYC).", "r²SCAN+rVV10 relaxation of a slab in our DFT code, 7 runs (72 to 232 atoms): 68 to 1,298 s each on 16 vCPUs (AMD EPYC).", "r²SCAN+rVV10 single point of a slab in our DFT code, 3 runs (232 atoms): 257 to 376 s each on 60 vCPUs (AMD EPYC).", "r²SCAN+rVV10 single point of a slab in our DFT code, 4 runs (72 to 160 atoms): 67 to 279 s each on 16 vCPUs (AMD EPYC, Intel Xeon)."]}